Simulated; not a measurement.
{"material": "Cmcm TiSi₂(010) on I-42m Zr₃GeO₈(001)", "family": "metals on semiconductors and insulators", "design": {"substrate": "Zr3GeO8", "film": "TiSi2 Cmcm", "fit": 1}, "method": "One abrupt interface between two stoichiometric slabs in vacuum, at 0 K, with the film strained to the substrate. Indices are on the axes of each space group's standard setting. Each crystal was relaxed beforehand in r²SCAN+rVV10 in VASP. The learned potential PET-MAD ranked its faces and endings, and with D3 chose the arrangement, and but for magnetic metals and some other magnets set the film's thinning and inner displacements and each slab's far face, which DFT holds as they are. r²SCAN+rVV10 in our DFT code (PAW, 480 eV, dipole correction) relaxed up to 6 Å on each side of the interface, and the same atoms of each slab alone, for up to three pairs of endings. The values are those of the pair with the highest work of separation less the cost of its two cuts, which is the potential's less what the bare slabs gain in DFT. Band edges are those of the unstrained bulk crystals in HSE06, plus any spin–orbit shift from r²SCAN in VASP, lined up by the atoms' potentials in each slab's middle, and followed to the interface along any field there.", "check_against_measurements": {"summary": "The barriers were compared with published measurements on 249 pairs, whatever face was measured and with a pair's two barriers related by its measured gap, and were 0.45 eV off for electrons and 0.53 for holes (root mean square), with the largest misses on wide gaps. Their differences between two substrates under one metal beat predicting none, though for electrons only narrowly without the gaps of over 5 eV, but those between two metals on one substrate didn't: they were 0.44 eV off against 0.38, though 70% of those measured at 0.2 eV or more had the right sign. The works were compared with those of 62 pairs, mostly from liquid drops on ceramics or glass and then raised by 28% (the median by which the solid metals' calculated surface energies exceed their liquids' measured surface tensions), and were 0.76 J/m² too high on average, most of all on nitrides, SiC and diamond, and their differences were worse than predicting none (1.04 against 0.54 J/m²). The dipole is unchecked. Where two metals' barriers were calculated to differ by 0.65 eV or more, the measured difference was typically a third of that, so a ranking of metals is the calculation's, and may not hold in real contacts. The 25 electron barriers that were calculated at 0.6 eV or less, with 1.5 eV or more for holes, were 0.5 eV too low on average. About a fifth of the library was added after this comparison: most of its magnets, ordered alloys and semimetals, every crystal of over 24 atoms, and those with Pr, Nd or a noble gas. Eleven electron barriers with those metals, seven of them Cr's, were then 0.77 eV off, or 0.43 without Cr on BN, which was 2.2 eV too low. Three more were stopped unfinished.", "properties": {"electron barrier": {"bar": "missed, with an error in a change of substrate of 0.63 eV, against a bar of 0.40 and 1.31 for predicting no change", "least_change_taken_as_resolved": "0.65 eV"}, "hole barrier": {"bar": "missed, with an error in a change of substrate of 0.80 eV, against a bar of 0.40 and 1.71 for predicting no change", "least_change_taken_as_resolved": "0.8 eV"}}, "failed": {"a barrier's change between two metals on one substrate": "an error of 0.44 eV, against a bar of 0.40 and 0.38 for predicting no change", "work of separation": "an error in a change of 1.04 J/m², against a bar of 0.45 and 0.54 for predicting no change"}}, "known_limit": "Against measurements of liquid metals on crystals with a gap, this method's works of separation did worse than predicting no change. They are those of ideal, clean faces, and can be many times the measured ones, above all on diamond, SiC and nitrides. Our DFT code often warns that a k-mesh, which is shifted off Γ, lacks the crystal's symmetry. For 107 bulk crystals with that warning, the HSE06 gaps were within 0.1 eV of VASP's. Its effect on the slabs is untested.", "warnings": ["Nothing tests how far the two crystals would react in time, or whether this interface could be grown. Other faces, endings or oxygen contents can give very different values."], "substrate": {"formula": "Zr3GeO8", "space_group": "I-42m", "lattice_lengths_A": [5.009, 5.009, 10.454], "face": "(001)", "cells_in_the_ending": 1, "outer_planes_before_relaxing": "O₂, Zr₂ at 1.0 Å, O₂ at 1.9 Å, O₂ at 2.6 Å", "on_the_relaxed_bare_face": "each element's outermost atom lies at a depth of 0.0 Å for O, 0.9 Å for Zr and 3.6 Å for Ge", "hse06_gap_eV": 5.72, "r2scan_rvv10_gap_without_spin_orbit_coupling_eV": 4.58, "spin_orbit_coupling_included": true, "bare_ionisation_energy_eV": 8.82, "bare_electron_affinity_eV": 3.11}, "film": {"formula": "TiSi2", "space_group": "Cmcm", "lattice_lengths_A": [3.522, 13.501, 3.563], "face": "(010)", "cells_in_the_ending": 1, "outer_planes_before_relaxing": "Ti, Si at 0.6 Å, Si at 2.2 Å, Ti at 2.8 Å", "on_the_relaxed_bare_face": "each element's outermost atom lies at a depth of 0.0 Å for Si and 0.3 Å for Ti", "note": "The lattice lengths are the unstrained crystal's, and the bare levels the strained film's.", "bare_work_function_eV": 3.96}, "fit": "2 cells of TiSi₂(010) on 1 of Zr₃GeO₈(001), with [101] along [100], in 25.1 Å² and 72 atoms; the film is strained by +0.5% and −0.6% in the plane and +0.0% along its normal", "values": {"electron_barrier_eV": 0.91, "hole_barrier_eV": 4.8, "work_of_separation_J_per_m2": 2.41, "shortest_distance_across_A": 1.95, "interface_dipole_eV": -0.06}, "standard_errors": {"work_of_separation_J_per_m2": 0.02, "electron_barrier_eV": 0.12, "hole_barrier_eV": 0.12, "interface_dipole_eV": 0.2, "shortest_distance_across_A": 0.02}, "definitions": {"electron_barrier_eV": "The substrate's conduction edge less the Fermi level.", "hole_barrier_eV": "The Fermi level less the substrate's valence edge.", "work_of_separation_J_per_m2": "The energy to part the interface into two relaxed slabs, with the film still strained.", "shortest_distance_across_A": "The shortest distance between an atom of the substrate and one of the film.", "interface_dipole_eV": "How far joining raises the film's levels against the substrate's, from where a common vacuum level puts them.", "standard_errors": "Rough allowances for tied endings, a field in a slab, charge in r²SCAN's bands or a semimetal's gap on the k-mesh. They aren't statistical, and leave out the method's own error."}, "search": ["the learned potential PET-MAD, with D3's dispersion, relaxed 80 placings of 6 pairs of endings, and has a work of separation of 2.70 J/m² for this one", "Zr₃GeO₈ ends, before relaxing and in one cell of its face, in O₂, Zr₂ at 1.0 Å, O₂ at 1.9 Å, O₂ at 2.6 Å", "TiSi₂ ends, before relaxing and in one cell of its face, in Ti, Si at 0.6 Å, Si at 2.2 Å, Ti at 2.8 Å"], "other_endings": ["in the same DFT with Zr₃GeO₈ ending in O₂, ZrGe at 0.9 Å, O₂ at 1.9 Å, O₂ at 2.6 Å, which ranks 0.05 J/m² behind: electron barrier 0.68 eV, hole barrier 5.03 eV, dipole +0.34 eV and work of separation 2.37 J/m², with a bare ionisation energy of 8.65 eV for Zr₃GeO₈ and Ti–O nearest across (its joined cell's furthest atom, of O, moved 0.13 Å)", "in the same DFT with Zr₃GeO₈ ending in O₂, ZrGe at 0.9 Å, O₂ at 1.9 Å, O₂ at 2.6 Å and TiSi₂ ending in Si, Ti at 0.6 Å, Si₂ at 2.6 Å, which ranks 0.92 J/m² behind: electron barrier 1.55 eV, hole barrier 4.17 eV, dipole −0.32 eV and work of separation 1.41 J/m², with a bare ionisation energy of 8.65 eV for Zr₃GeO₈, a bare work function of 4.16 eV for TiSi₂ and Ti–O nearest across (its joined cell's furthest atom, of Si, moved 0.28 Å)", "another pair of endings ties with the first, in this ranking or in the potential's alone, so its values could have come first"], "bonding": "shortest distance across 1.95 Å (Ti–O, the film's atom first); contacts within 1.17 times their covalent radii and 0.7 Å of both atoms' shortest: Ti–O 8.0 per nm² at 1.95–1.96 Å", "structure": {"cell_A": [[5.009, 0.0, 0.0], [0.0, 5.009, 0.0], [0.0, 0.0, 48.0]], "symbols": "O O Zr Ge O O O O Zr Zr O O O O Zr Ge O O O O Zr Zr O O O O Zr Ge O O O O Zr Zr O O O O Zr Ge O O O O Zr Zr O O Si Si Ti Si Si Ti Si Si Ti Si Si Ti Si Si Ti Si Si Ti Si Si Ti Si Si Ti", "substrate_atoms": 48, "positions_from_the_learned_potential_A": [[3.66, 3.67, 7.31], [1.33, 1.34, 7.31], [5.0, 0.0, 8.25], [2.5, 2.51, 8.02], [3.58, 1.42, 8.98], [1.42, 3.58, 8.98], [0.96, 0.97, 9.91], [4.04, 4.04, 9.91], [5.01, 2.51, 10.8], [2.5, 0.0, 10.8], [3.48, 1.53, 11.73], [1.53, 3.48, 11.73], [1.07, 1.07, 12.49], [3.94, 3.94, 12.49], [2.5, 2.5, 13.43], [0.0, 0.0, 13.43], [1.07, 3.94, 14.37], [3.94, 1.07, 14.37], [3.49, 3.49, 15.09], [1.52, 1.52, 15.09], [2.5, 0.0, 16.04], [0.0, 2.5, 16.04], [0.99, 4.02, 17.0], [4.02, 0.99, 17.0], [3.57, 3.57, 17.72], [1.44, 1.44, 17.72], [0.0, 0.0, 18.66], [2.5, 2.5, 18.66], [3.57, 1.44, 19.6], [1.44, 3.57, 19.6], [0.99, 0.99, 20.32], [4.02, 4.02, 20.32], [0.0, 2.5, 21.27], [2.5, 0.0, 21.27], [3.5, 1.51, 22.27], [1.51, 3.5, 22.26], [1.08, 1.09, 22.99], [3.93, 3.93, 22.99], [2.5, 2.5, 23.87], [5.01, 0.0, 23.87], [1.06, 3.95, 24.84], [3.94, 1.05, 24.84], [3.47, 3.47, 25.63], [1.53, 1.54, 25.63], [2.5, 5.01, 26.47], [5.01, 2.51, 26.48], [1.04, 3.97, 27.42], [3.88, 1.12, 27.43], [2.46, 2.55, 40.69], [2.46, 0.05, 40.68], [1.21, 1.3, 38.66], [3.71, 1.3, 38.18], [4.97, 0.05, 36.56], [2.46, 0.05, 35.94], [1.21, 1.3, 33.99], [3.71, 1.31, 33.96], [2.46, 2.55, 32.0], [2.46, 0.05, 31.4], [1.22, 1.32, 29.75], [1.2, 3.81, 29.36], [4.97, 0.05, 40.69], [4.96, 2.56, 40.68], [3.71, 3.81, 38.66], [1.21, 3.81, 38.18], [2.46, 2.55, 36.56], [4.97, 2.55, 35.94], [3.72, 3.81, 33.99], [1.21, 3.81, 33.96], [4.96, 0.05, 32.01], [4.97, 2.55, 31.4], [3.69, 3.79, 29.75], [3.72, 1.29, 29.37]], "relaxed_positions_A": [[3.66, 3.67, 7.31], [1.33, 1.34, 7.31], [5.0, 0.0, 8.25], [2.5, 2.51, 8.02], [3.58, 1.42, 8.98], [1.42, 3.58, 8.98], [0.96, 0.97, 9.91], [4.04, 4.04, 9.91], [5.01, 2.51, 10.8], [2.5, 0.0, 10.8], [3.48, 1.53, 11.73], [1.53, 3.48, 11.73], [1.07, 1.07, 12.49], [3.94, 3.94, 12.49], [2.5, 2.5, 13.43], [0.0, 0.0, 13.43], [1.07, 3.94, 14.37], [3.94, 1.07, 14.37], [3.49, 3.49, 15.09], [1.52, 1.52, 15.09], [2.5, 0.0, 16.04], [0.0, 2.5, 16.04], [0.99, 4.02, 17.0], [4.02, 0.99, 17.0], [3.57, 3.57, 17.72], [1.44, 1.44, 17.72], [0.0, 0.0, 18.66], [2.5, 2.5, 18.66], [3.57, 1.44, 19.6], [1.44, 3.57, 19.6], [0.99, 0.99, 20.32], [4.02, 4.02, 20.32], [0.0, 2.5, 21.27], [2.5, 0.0, 21.27], [3.49, 1.52, 22.22], [1.52, 3.49, 22.22], [1.08, 1.08, 22.96], [3.93, 3.93, 22.96], [2.5, 2.51, 23.9], [5.01, 0.0, 23.87], [1.07, 3.94, 24.78], [3.94, 1.07, 24.79], [3.47, 3.48, 25.62], [1.53, 1.54, 25.62], [2.5, 5.01, 26.49], [5.01, 2.51, 26.49], [1.0, 4.01, 27.37], [3.91, 1.1, 27.38], [2.47, 2.54, 40.76], [2.46, 0.04, 40.74], [1.21, 1.29, 38.73], [3.72, 1.29, 38.25], [4.97, 0.04, 36.63], [2.47, 0.04, 36.01], [1.21, 1.29, 34.02], [3.72, 1.29, 34.0], [2.47, 2.55, 32.02], [2.46, 0.04, 31.36], [1.23, 1.32, 29.73], [1.2, 3.81, 29.31], [4.97, 0.04, 40.76], [4.97, 2.55, 40.74], [3.72, 3.8, 38.73], [1.21, 3.8, 38.25], [2.47, 2.54, 36.63], [4.97, 2.55, 36.01], [3.72, 3.8, 34.02], [1.21, 3.8, 34.0], [4.97, 0.04, 32.04], [4.97, 2.55, 31.36], [3.69, 3.78, 29.73], [3.72, 1.29, 29.31]], "largest_force_eV_per_A": 0.006}, "run_times": ["structure search with the learned potential PET-MAD and D3 (72 atoms): 249 s on 16 vCPUs (AMD EPYC).", "r²SCAN+rVV10 potentials and edges of a bulk crystal in our DFT code (12 atoms): 9 s on 16 vCPUs (Intel Xeon).", "HSE06 band edges of a bulk crystal in our DFT code (12 atoms): 13 s on 16 vCPUs (AMD EPYC).", "r²SCAN+rVV10 relaxation of a slab in our DFT code, 7 runs (24 to 72 atoms): 33 to 167 s each on 16 vCPUs (AMD EPYC, Intel Xeon).", "r²SCAN+rVV10 single point of a slab in our DFT code, 7 runs (24 to 72 atoms): 13 to 123 s each on 16 vCPUs (AMD EPYC, Intel Xeon)."]}